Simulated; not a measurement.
{"formula": "Ba10LaBi9O30", "space_group": "P-1", "property": "orbital make-up of the electronic states", "method": {"name": "r²SCAN, with Löwdin's projections of the states", "program": "our DFT code", "known_error": "In our tests on 61 crystals, our DFT code and VASP agreed within 0.05 eV on a centre and 1 point on a share nine times in ten, but another choice of orbitals often changes a share by 10 to 60% of itself, and typically moves a centre by 0.1 eV, or by 0.3 for an early metal's d and 0.7 for a metal's p."}, "notes": ["Our DFT code projects the states on free atoms' orbitals, made orthogonal by Löwdin's method, and our own script averages over energy, so counts and shares are approximate.", "A shell's centre is the mean energy of the middle 80% of its filled states, over all its element's atoms, and its marks are the means around their 10% and 90% points. Its count includes its share of the bonds, so a formally empty shell has one too.", "What a shell has below the lowest energy that is counted, as in the 2s bands of N, O and F, is left out, so its count can be short.", "Energies are from the valence-band top, and states are counted down to −12 eV, or −17 for Ba 5p and Bi 6s. A shell may have gaps between its marks, so its centre is a mean and needn't be a level. Weight in a distant band can pull a mark far out, and the centre too.", "The shares of the highest filled and the lowest empty state are means over any states that are degenerate with them. Those within 0.3 eV can differ, since a flatter band nearby can outweigh that state.", "The rest of the states lies in shells that aren't named, such as most elements' outer s, or in no orbital, as between the atoms. Most metals' empty p shells aren't projected on, so their neighbours' counts and shares take in part of that weight.", "The empty d shell of Ba is projected on for the shares, and not for the counts.", "The d shells of Ba and La are wide enough to take in part of the neighbours' states, so their weight in the filled states can be too high.", "The f shell of La is empty in the free atom, so its count is mixed in from other states, and its weight in the filled states depends much on the projection.", "These states are calculated without spin–orbit coupling, which would split Ba 5p and Bi 6p."], "structure": {"cell": {"a": 8.755, "b": 10.663, "c": 10.668, "alpha": 80.21, "beta": 66.13, "gamma": 66.23}, "sites": [["Ba", "2i", 0.0452, 0.3053, 0.1045], ["Ba", "2i", 0.1567, 0.8961, 0.301], ["Ba", "2i", 0.2454, 0.502, 0.5013], ["Ba", "2i", 0.3598, 0.0977, 0.6957], ["Ba", "2i", 0.448, 0.6982, 0.9012], ["La", "1a", 0, 0, 0], ["Bi", "1d", 0.5, 0, 0], ["Bi", "2i", 0.0981, 0.5999, 0.2015], ["Bi", "2i", 0.1992, 0.2003, 0.4003], ["Bi", "2i", 0.3009, 0.7984, 0.5998], ["Bi", "2i", 0.3987, 0.3995, 0.8001], ["O", "2i", 0.008, 0.1971, 0.8624], ["O", "2i", 0.0335, 0.3379, 0.5905], ["O", "2i", 0.0707, 0.7675, 0.6099], ["O", "2i", 0.1329, 0.4343, 0.7825], ["O", "2i", 0.168, 0.8598, 0.8053], ["O", "2i", 0.1973, 0.004, 0.5321], ["O", "2i", 0.2041, 0.3925, 0.2661], ["O", "2i", 0.2306, 0.534, 0.994], ["O", "2i", 0.2767, 0.9617, 0.013], ["O", "2i", 0.3316, 0.6295, 0.1859], ["O", "2i", 0.3607, 0.0669, 0.2075], ["O", "2i", 0.3913, 0.2041, 0.9295], ["O", "2i", 0.405, 0.5924, 0.6653], ["O", "2i", 0.4358, 0.7357, 0.3906], ["O", "2i", 0.4675, 0.1703, 0.4143]], "relaxed_in": "r²SCAN", "starting_structure": "a guess, made by putting other elements into another crystal's structure, and relaxing or resizing it with learned potentials"}, "values": {"filled_shells": {"Ba 5p": {"electrons_per_atom": 5.9, "centre_eV": -11.93, "lower_mark_eV": -12.1, "upper_mark_eV": -11.5}, "La 5d": {"electrons_per_atom": 1.3, "centre_eV": -3.37, "lower_mark_eV": -6.0, "upper_mark_eV": -2.2}, "La 4f": {"electrons_per_atom": 0.3, "centre_eV": -2.41, "lower_mark_eV": -4.4, "upper_mark_eV": -1.5}, "Bi 6s": {"electrons_per_atom": 1.3, "centre_eV": -9.02, "lower_mark_eV": -11.1, "upper_mark_eV": -1.8}, "Bi 6p": {"electrons_per_atom": 1.2, "centre_eV": -4.67, "lower_mark_eV": -6.5, "upper_mark_eV": -2.9}, "O 2p": {"electrons_per_atom": 5.1, "centre_eV": -2.75, "lower_mark_eV": -5.5, "upper_mark_eV": -1.7}}, "shares_within_0.3_eV_of_the_valence_band_top_percent": {"O 2p": 71, "Bi 6s": 21, "Bi 6p": 2, "Ba 5d": 1, "the rest": 4}, "shares_within_0.3_eV_of_the_conduction_band_bottom_percent": {"O 2p": 46, "Bi 6s": 26, "Bi 6p": 15, "La 5d": 1, "Ba 5d": 1, "the rest": 9}, "shares_of_the_highest_filled_state_percent": {"O 2p": 72, "Bi 6s": 22, "Bi 6p": 1, "Ba 5d": 1, "La 5d": 1, "the rest": 4}, "shares_of_the_lowest_empty_state_percent": {"O 2p": 45, "Bi 6s": 27, "Bi 6p": 16, "La 5d": 3, "Ba 5d": 1, "the rest": 9}}, "ground_state": {"method": "r²SCAN", "program": "our DFT code", "energy_above_hull_meV_per_atom": 0, "magnetic_order": "none"}, "notes_on_the_results": {"notes": ["The highest energy at which Ba 5p holds most of the states is −11.75 eV, and the next band begins 0.05 eV above that.", "The remaining notes are on the crystal's structure and ground state.", "At its size, the gap in r²SCAN is typically 20 to 40% too narrow, by our tests, and can be under half the real one."]}, "run_times": {"this_property": ["Our DFT code, r²SCAN single point with density of states, 2 runs (50 atoms, 36 k-points, 288-point k-mesh for the density of states): 22 to 23 min each on 16 vCPUs (AMD EPYC).", "Of these, the runs added for the analysis of the shells (methods run: r²SCAN) used 6.0 vCPU-hours.", "Of these, the runs added for the analysis of the band edges (methods run: r²SCAN) used 6.0 vCPU-hours.", "A calculation may also rest on runs that weren't added for it."]}}